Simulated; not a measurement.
{"reaction": "Si(CH3)3(NHSi(CH3)3) + Si(OH)2(OSiH3)2 → Si(CH3)3(OSi(OH)(OSiH3)2) + Si(CH3)3(NH2)", "site": "Si(OH)2(OSiH3)2 stands for a geminal silanol. The surface is silica.", "what": "Exchange. It breaks Si–N and H–O, and makes Si–O and H–N.", "about": "In area-selective deposition, unwanted growth often starts at a few sites or flaws of the surface that should stay bare. This is one first reaction at such a site, of a precursor, a fragment of one, an inhibitor, a co-reactant or a by-product. The second reactant is a small molecule that stands for one site of a surface, and its other groups only cap the bonds that would go on into the solid. It's free in the gas, so it lacks the solid's stiffness, crowding and neighbouring sites, and a cap that bends round and binds can set a value or a trend. Each molecule is taken as a monomer, though some dimerise, as many of Al's do. The entropies and rates are those of two free molecules, so they don't give a chance of sticking to a surface. The reaction was listed by rule, so the same pair may react faster in another way, and its molecules may never have been made. A complex may be held by a cap, and needn't be the lowest. Formulas show which atoms were joined at the start, and no multiple bonds.", "method": {"program": "PySCF 2.15.1, in Gaussian basis sets with density fitting. Elements beyond Kr have scalar-relativistic core potentials, and lighter ones no relativity.", "search": "The learned potential OrbMol-v2 searched each molecule's shapes, conformers and spins. It sought the path from random guesses with the bonds half made, and by drawing the free molecules together, and followed each saddle down on both sides. Isomers of one complex are taken to interconvert freely.", "structures": "The lowest few forms of each molecule and the lowest path's saddles were relaxed in ωB97X-D3(BJ), in def2-TZVP with def2-SVP on C and H. So were that path's intermediates, and the reactants' complex and the deepest one where the potential binds them by over 34 kJ/mol, in one whole spin. That functional also gave the harmonic vibrations (by finite differences), the dipoles, the Mayer bond orders and the Hirshfeld charges, whose free atoms are spherical, spin-restricted Hartree–Fock ones.", "energies": "Single points on those structures in def2-TZVPD, with no counterpoise correction. ωB97M-V is the main method, and each molecule has the spin that is lowest in it. Open shells are unrestricted, and so is a singlet saddle, pair's complex or molecule with a partly filled d shell, where ωB97X-D3(BJ) finds that lower. Those states were tested for stability only in that functional, from which the others start. The d⁰ molecules of Cr, Ru and Os were tested too, unless a doubt says otherwise, but are taken as open shells only where all four functionals prefer that by 8 kJ/mol or more, since exact exchange favours it. Other singlet molecules are restricted and untested. r²SCAN has no exact exchange, and usually puts barriers too low. Spin–orbit coupling is left out, but for the levels of free O, OH and halogen atoms, which are from separate first-order PBE0 runs in our DFT code.", "thermal_terms": "Ideal gases at 1 bar, of rigid rotors with unscaled harmonic vibrations, each in one conformer. The entropy of modes under about 100 cm⁻¹ is damped by Grimme's formula. All the methods share these terms.", "rates": "Transition-state theory from the free reactants over each saddle, with Eckart's tunnelling. That is in series with their meeting, as hard spheres 5 Å across, and with the products' parting, by detailed balance with such a meeting (or for a single product, with its falling apart at kT/h). They're forward rates, in the limit of high pressure, with any complex in a steady state. An error of 10 kJ/mol changes one eightfold at 300 °C. The shared entropies' error can be tenfold too, and isn't in the spread."}, "known_errors": ["Against measurements on small molecules, ωB97M-V missed three of our five marks. Its reaction enthalpies are off by 7 kJ/mol on average (8%) in 27 cases with no transition metal, which passed, and by 20 (24%) in 14 with one, which missed. Its 16 rates of abstraction are off threefold on average, which passed. Its 12 other rates are off twentyfold, and their changes between like cases by 106%, which missed. The worst are its only two of transition metals: Ti(NMe2)4 with NH3 is ten million times too slow, for no known reason, and Fe(CO)4 with H2, which changes spin, 20,000 times too fast. Its 20 activation energies are off by 7 kJ/mol (42%), which missed. In that order CCSD(T), which lacks that Ti case, is off by 6%, 16%, elevenfold, eightfold and 21%. Four more cases have no calculated rate. Nearly all the rates are of silanes and germanes, and none is of Mo, W, Ru, Rh or Ir, nor of an exchange between centres, a silylation, an addition to an oxo or a transfer of O.", "In 47 random cases with a rate, most of them small, a separate search from other random starts gave one over ten times higher in 1 (2%), by 300,000 times, and over ten times lower in 2.", "DFT refines only the potential's lowest saddle for a stage, unless that fails. ", "No site's model was checked against a measurement on a surface. So a small difference between two sites may be chance."], "molecules": {"Si(CH3)3(NHSi(CH3)3)": {"spin": "singlet", "reacting_bonds": ["Si–N 1.73 Å, order 1.08"], "charges_e": ["Si +0.42"], "dipole_D": 0.46, "symmetry_number": 2}, "Si(OH)2(OSiH3)2": {"spin": "singlet", "reacting_bonds": ["H–O 0.96 Å, order 0.93"], "dipole_D": 1.16, "symmetry_number": 1}, "Si(CH3)3(OSi(OH)(OSiH3)2)": {"spin": "singlet", "reacting_bonds": ["Si–O 1.67 Å, order 1.02"], "charges_e": ["Si +0.46"], "dipole_D": 0.91, "symmetry_number": 1}, "Si(CH3)3(NH2)": {"spin": "singlet", "reacting_bonds": ["H–N 1.01 Å, order 0.95"], "dipole_D": 0.75, "symmetry_number": 1}}, "reaction_enthalpy_at_298_K_kJ_mol": {"ωB97M-V": -59.1, "PW6B95-D3(BJ)": -60.2, "PBE0-D3(BJ)": -57.1, "r²SCAN-D4": -61.3, "range": "4.2 kJ/mol, 7% of their mean size", "signs": "agree"}, "of_which_zero_point_kJ_mol": 0.1, "reaction_entropy_at_298_K_J_mol_K": 7.2, "ωB97M-V_reaction_free_energy_at_1_bar_kJ_mol": {"100 °C": -61.4, "200 °C": -61.5, "300 °C": -61.5, "400 °C": -61.4}, "paths": [{"whole_spin": "singlet", "tries": 224, "path": "The lowest found. A lower one may exist.", "stages": [{"saddle_between": "the reactants' complex and the products' complex, by descents on the potential, whose saddle is like this one", "imaginary_mode_cm-1": "157i", "enthalpy_over_the_free_reactants_at_298_K_kJ_mol": {"ωB97M-V": 51.8, "PW6B95-D3(BJ)": 50.9, "PBE0-D3(BJ)": 49.5, "r²SCAN-D4": 51.6, "range": "2.3 kJ/mol, 5% of their mean size", "signs": "agree"}, "of_which_zero_point_kJ_mol": 13.5, "entropy_at_298_K_J_mol_K": -236.4, "parting": ["Si–N 1.89 Å, order 0.78", "H–O 1.71 Å, order 0.10"], "forming": ["Si–O 2.29 Å, order 0.31", "H–N 1.04 Å, order 0.82"], "charge_on_the_first_reactants_atoms_e": 0.35, "structure_Å": "C 0.00 0.00 0.00; H -0.53 -0.96 -0.09; H 0.43 0.07 1.01; H 0.81 -0.02 -0.75; Si -1.16 1.42 -0.34; C -0.50 2.95 -1.19; H -0.41 3.79 -0.49; H -1.11 3.26 -2.05; H 0.50 2.71 -1.59; C -1.64 2.04 1.39; H -2.37 2.87 1.36; H -0.74 2.43 1.90; H -2.05 1.24 2.03; N -2.88 0.75 -0.75; H -3.11 0.08 -0.02; Si -4.34 1.80 -1.07; C -5.36 1.66 0.48; H -6.28 2.26 0.38; H -4.81 2.04 1.36; H -5.66 0.62 0.68; C -3.84 3.55 -1.42; H -4.76 4.15 -1.53; H -3.28 3.60 -2.37; H -3.24 3.99 -0.62; C -5.17 1.03 -2.54; H -5.43 -0.02 -2.37; H -6.10 1.57 -2.79; H -4.50 1.09 -3.42; O -1.13 0.54 -2.46; H -2.59 0.26 -1.62; Si -1.13 1.00 -3.96; O -2.14 2.30 -4.21; H -2.11 2.67 -5.10; O -1.66 -0.23 -4.93; Si -2.09 -1.71 -4.38; H -3.17 -1.62 -3.35; H -2.62 -2.49 -5.53; H -0.94 -2.45 -3.79; O 0.35 1.44 -4.53; Si 1.81 0.84 -4.08; H 2.23 1.39 -2.77; H 1.78 -0.64 -3.99; H 2.81 1.25 -5.10"}], "lowest_complexes_found": [{"what": "the products' complex", "enthalpy_over_the_free_reactants_at_298_K_kJ_mol": {"ωB97M-V": -101.3, "PW6B95-D3(BJ)": -103.5, "PBE0-D3(BJ)": -104.4, "r²SCAN-D4": -106.4, "range": "5.1 kJ/mol, 5% of their mean size", "signs": "agree"}, "entropy_at_298_K_J_mol_K": -195.9, "parting": ["Si–N 4.35 Å, order 0.00", "H–O 2.39 Å, order 0.00"], "forming": ["Si–O 1.66 Å, order 1.04", "H–N 1.01 Å, order 0.94"], "charge_on_the_first_reactants_atoms_e": 0.21}, {"what": "the reactants' complex", "enthalpy_over_the_free_reactants_at_298_K_kJ_mol": {"ωB97M-V": -40.7, "PW6B95-D3(BJ)": -39.7, "PBE0-D3(BJ)": -46.5, "r²SCAN-D4": -43.6, "range": "6.8 kJ/mol, 16% of their mean size", "signs": "agree"}, "entropy_at_298_K_J_mol_K": -196.8, "parting": ["Si–N 1.75 Å, order 0.99", "H–O 0.99 Å, order 0.84"], "forming": ["Si–O 3.64 Å, order 0.00", "H–N 1.83 Å, order 0.11"], "charge_on_the_first_reactants_atoms_e": 0.09}]}], "rates": {"°C": [100, 200, 300, 400], "log10_rate_constant_cm3_per_molecule_and_s": {"ωB97M-V": [-26.1, -24.5, -23.4, -22.7], "PW6B95-D3(BJ)": [-26.0, -24.4, -23.3, -22.6], "PBE0-D3(BJ)": [-25.8, -24.2, -23.2, -22.5], "r²SCAN-D4": [-26.1, -24.5, -23.4, -22.7], "range": [0.3, 0.3, 0.2, 0.2]}, "ωB97M-V_log10_chance_per_collision": [-16.5, -14.9, -13.9, -13.2], "ωB97M-V_limited_at_300_°C_by": "a saddle", "ωB97M-V_tunnelling_factor_at_the_highest_saddle": [1.0, 1.0, 1.0, 1.0]}, "run_times": ["search over shapes, conformers and spins, with the learned potential OrbMol-v2, 2 runs (27 to 28 atoms): 100 to 154 s each on 16 vCPUs (AMD EPYC).", "ωB97X-D3(BJ) relaxations and vibrations, and single points in four functionals, in PySCF, 3 runs (15 to 28 atoms): 289 to 2,268 s each on 8 vCPUs (AMD EPYC, Intel Xeon).", "search over shapes, conformers and spins, with the learned potential OrbMol-v2, 2 runs (15 to 16 atoms): 22 to 82 s each on 4 vCPUs (AMD EPYC, Intel Xeon).", "ωB97X-D3(BJ) relaxations and vibrations, and single points in four functionals, in PySCF (27 atoms): 2,487 s on 16 vCPUs (AMD EPYC).", "search for a reaction's path, with the learned potential OrbMol-v2 (43 atoms): 2,343 s on 16 vCPUs (AMD EPYC).", "ωB97X-D3(BJ) saddle search and vibrations, and single points in four functionals, in PySCF (43 atoms): 16,982 s on 32 vCPUs (AMD EPYC).", "ωB97X-D3(BJ) relaxation of a complex, its vibrations, and single points in four functionals, in PySCF, 2 runs (43 atoms): 9,851 to 10,313 s each on 32 vCPUs (AMD EPYC).", "search for a reaction's path, with the learned potential OrbMol-v2 (43 atoms): 1,979 s on 32 vCPUs (AMD EPYC)."]}